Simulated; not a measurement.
{"formula": "Sr10MgRu4O20", "space_group": "I4/m", "property": "effective masses", "method": {"name": "r²SCAN without spin–orbit coupling or phonons, as the bare bands' conductivity masses, averaged over each edge's carriers at 300 K", "program": "The DFT code and BoltzTraP2 26.3.1", "known_error": "We have no test on magnets or on bands as narrow as its electrons' and holes', whose masses depend strongly on the functional, and whose real carriers often hop as small polarons."}, "notes": ["A carrier's mass is the harmonic mean over directions.", "The distance to the next band is the least at one k-point, among the states within 0.1 eV of the edge.", "The moments are held in their order, which a real crystal may have lost at 300 K. Another order, even of nearly the same energy, can halve or double a heavy mass.", "Values are capped at 50 mₑ. A heavier mass is only rough, and the interpolation's noise can make it far too light.", "The calculated cell is nearly 5 copies of a smaller one. That folds the bands, so the next band can be the same one, brought from another wavevector.", "The remaining notes are on the crystal's structure and ground state.", "r²SCAN can choose the wrong magnetic order, or give one to a crystal that really has none."], "caution": "Some of these results are doubtful; see the notes after them.", "structure": {"cell": {"a": 8.677, "c": 12.734}, "sites": [["Sr", "4e", 0, 0, 0.3535], ["Sr", "16i", 0.0971, 0.2926, 0.1468], ["Mg", "2a", 0, 0, 0], ["Ru", "8h", 0.199, 0.6006, 0], ["O", "4c", 0, 0.5, 0], ["O", "4e", 0, 0, 0.1662], ["O", "8h", 0.1009, 0.7923, 0], ["O", "8h", 0.2988, 0.3991, 0], ["O", "16i", 0.1016, 0.2988, 0.3399]], "relaxed_in": "r²SCAN", "starting_structure": "a guess, made by putting other elements into another crystal's structure, and relaxing or resizing it with learned potentials"}, "values": {"electron_mass_mₑ": 4.6, "electron_masses_by_direction_mₑ": {"in the ab plane": 3.0, "along c": "over 50"}, "electron_density_of_states_mass_mₑ": 8.7, "effective_density_of_conduction_states_at_300_K_per_cm3": 6.5e+20, "distance_to_the_next_conduction_band_of_its_spin_eV": 0.13, "hole_mass_mₑ": 8.3, "hole_masses_by_direction_mₑ": {"in the ab plane": 5.9, "along c": 43}, "hole_density_of_states_mass_mₑ": 10, "effective_density_of_valence_states_at_300_K_per_cm3": 8.2e+20, "distance_to_the_next_valence_band_of_its_spin_eV": 0.55}, "ground_state": {"method": "r²SCAN", "program": "dft", "energy_above_hull_meV_per_atom": 0, "magnetic_order": "antiferromagnetic"}, "notes_on_the_results": {"notes": ["Electrons: 3.05 mₑ in the ab plane and 390 along c, with a harmonic mean of 4.56. Their density-of-states mass, with all bands and valleys, is 8.74 mₑ. At the edge's own wavevector, the next band of its spin lies 0.26 eV higher. Among the states within 0.1 eV of the edge, that vertical distance falls to about 0.13 eV.", "The gap of these bands, 0.39 eV, is well under HSE06's, 1.05, but HSE06 can overstate the gaps of such compounds, so either may be the nearer.", "The real crystal may be a metal, without these band edges.", "The remaining notes are on the crystal's structure and ground state.", "Against the structure on which the magnetic orders were first compared, the lowest one's relaxation strains the crystal by up to 1.1%.", "Without a U, the gap in r²SCAN of a compound with moments on an open d shell can be several times too narrow.", "The ground state leaves out spin–orbit coupling, which is strong on Ru, and can change or remove the moments, and with them the order and any gap."]}, "run_times": {"this_property": ["r²SCAN single point with band energies, 6 runs (35 atoms, 75 k-points, spin-polarised): from 30 s (bands at 1 k-point) to 3.9 min (bands at 283 k-points) on 16 vCPUs (AMD EPYC), summing to 13 min.", "BoltzTraP2, band interpolation and Boltzmann transport (35 atoms, 10 bands, 539 irreducible k-points): 6 s on 4 vCPUs (AMD EPYC).", "Together these used 3.4 vCPU-hours."]}}